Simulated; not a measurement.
{"material": "Pm-3m HoMg(100) on Cmc2₁ Bi₂SiO₅(110)", "family": "metals on semiconductors and insulators", "design": {"substrate": "Bi2SiO5", "film": "HoMg", "fit": 1}, "method": "Our DFT code. r²SCAN+rVV10 with PAW at 480 eV and a dipole correction, on two stoichiometric slabs that meet at one interface, in vacuum. A metal's slab is about 12 Å thick, and another's about 18 to 22 Å, or less in the densest crystals. The learned potential PET-MAD, with D3, thins the strained film, relaxes each slab's far face, and searches the placings of a few stored endings. It moves a magnetic metal, and some other magnets, only as a whole, and those thin as a usual metal does. For up to three pairs of endings, DFT then relaxes up to 6 Å on each side of the interface, with the rest of the film rigid, and the same atoms of each slab alone. The values are those of the pair with the highest work of separation less the cost of its two cuts, which is the potential's less what the bare slabs gain in DFT. Band edges are the unstrained bulk crystals' in HSE06, plus spin–orbit shifts from r²SCAN in VASP where an element is as heavy as Cu (in a magnet, only with Se, Br, Te or I). They are lined up by the atoms' potentials in each slab's middle, and followed to the interface along any field there. Where a metal's carriers enter r²SCAN's own bands, they are read just behind the relaxed atoms. The crystals were relaxed once beforehand in VASP's r²SCAN+rVV10, and PET-MAD ranked their faces.", "check_against_measurements": {"summary": "The barriers were compared with published measurements on 249 pairs, whatever face was measured and with a pair's two barriers related by its measured gap, and were 0.45 eV off for electrons and 0.53 for holes (root mean square), with the largest misses on wide gaps. Their differences between two substrates under one metal beat predicting none, though for electrons only narrowly without the gaps of over 5 eV, but those between two metals on one substrate didn't: they were 0.44 eV off against 0.38, though 70% of those measured at 0.2 eV or more had the right sign. The works were compared with those of 62 pairs, mostly from liquid drops on ceramics or glass and then raised by 28% (the median by which the solid metals' calculated surface energies exceed their liquids' measured surface tensions), and were 0.76 J/m² too high on average, most of all on nitrides, SiC and diamond, and their differences were worse than predicting none (1.04 against 0.54 J/m²). The dipole is unchecked. Where two metals' barriers were calculated to differ by 0.65 eV or more, the measured difference was typically a third of that, so a ranking of metals is the calculation's, and may not hold in real contacts. The 25 electron barriers that were calculated at 0.6 eV or less, with 1.5 eV or more for holes, were 0.5 eV too low on average. About a fifth of the library was added after this comparison: most of its magnets, ordered alloys and semimetals, every crystal of over 24 atoms, and those with Pr, Nd or a noble gas. Eleven electron barriers with those metals, seven of them Cr's, were then 0.77 eV off, or 0.43 without Cr on BN, which was 2.2 eV too low. Three more were stopped unfinished.", "properties": {"electron barrier": {"bar": "missed, with an error in a change of substrate of 0.63 eV, against a bar of 0.40 and 1.31 for predicting no change", "least_change_taken_as_resolved": "0.65 eV"}, "hole barrier": {"bar": "missed, with an error in a change of substrate of 0.80 eV, against a bar of 0.40 and 1.71 for predicting no change", "least_change_taken_as_resolved": "0.8 eV"}}, "failed": {"a barrier's change between two metals on one substrate": "an error of 0.44 eV, against a bar of 0.40 and 0.38 for predicting no change", "work of separation": "an error in a change of 1.04 J/m², against a bar of 0.45 and 0.54 for predicting no change"}}, "known_limit": "Against measurements of liquid metals on crystals with a gap, this method's works of separation did worse than predicting no change. They are those of ideal, clean faces, and can be many times the measured ones, above all on diamond, SiC and nitrides. Where our DFT code holds a lanthanide's 4f shell in the core, it uses pslibrary's PAW files with an added f projector. That projector was set by agreement with VASP, so a repeat in VASP isn't wholly independent. Our DFT code often warns that a k-mesh, which is shifted off Γ, lacks the crystal's symmetry. For 107 bulk crystals with that warning, the HSE06 gaps were within 0.1 eV of VASP's. Its effect on the slabs is untested.", "no_result": "In the learned potential PET-MAD the two crystals' atoms mix at once, so the search found no abrupt interface.", "run_times": ["HSE06 band edges of a bulk crystal in our DFT code (16 atoms): 21 s on 16 vCPUs (AMD EPYC).", "r²SCAN+rVV10 potentials and edges of a bulk crystal in our DFT code (16 atoms): 6 s on 16 vCPUs (AMD EPYC)."]}